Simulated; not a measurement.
{"series": "Diffusion of Mn along the Σ3 (112)[1-10] symmetric tilt boundary of metals", "what_changes": "the host", "about": "These values are gathered from the members' own records, and the series may have further members that aren't given here. A pair of members is compared in the methods that have both. The methods disagree on it if two put it in opposite orders, each by more than any stated margin, and it's otherwise too close to tell if one is within that margin. Signs are counted likewise. A percentage is null where the mean size is within the margin. Agreement between methods doesn't show that they're right.", "quantities": [{"quantity": "activation energy in the easiest direction, in eV", "methods_and_checks": ["r²SCAN forms and saddles in the DFT code, from a learned potential's search, with the other methods as single points on those structures, scaled to their own lattices. They're at 0 K, with one defect in a small periodic cell. Each activation energy counts from the lowest state in its own cell, so a boundary that binds the mover can have a higher one than the crystal and still carry more. H, B, C, N and O were made to travel only as interstitials. This sort missed its lab check, of activation energies in metals. Differences between guests in one metal were off by 0.41 eV, or 148% of their measured size. Differences between metals' self-diffusion were off by 0.50 eV, or 54% of their measured size. Most guests' measurements are of the triple product, which includes segregation, and were compared with the route's top over the guest in the perfect crystal. The median of three of our higher-energy boundaries stood for a polycrystal. Each was taken in its easiest direction, though a real polycrystal needs the harder ones too."], "members": [{"member": "Cu (fcc)", "r²SCAN": 1.34, "PBEsol": 1.42, "RPBE": 1.14}, {"member": "Mo (bcc)", "r²SCAN": 3.94, "PBEsol": 3.88, "RPBE": 3.62}, {"member": "Rh (fcc)", "r²SCAN": 2.45, "PBEsol": 2.7, "RPBE": 2.28}, {"member": "W (bcc)", "r²SCAN": 4.8, "PBEsol": 4.63, "RPBE": 4.38}, {"member": "Ir (fcc)", "r²SCAN": 3.15, "PBEsol": 3.49, "RPBE": 2.94}], "agreement": {"margin": 0.05, "PBEsol against r²SCAN": {"on_each_member's_sign": {"agree": 5, "disagree": 0}, "on_each_pair's_order": {"agree": 10, "disagree": 0}, "mean_difference": 0.088, "mean_absolute_difference_as_percent_of_the_mean_size": 5.7, "mean_absolute_difference_in_changes_between_members_as_percent_of_their_mean_size": 15.8}, "RPBE against r²SCAN": {"on_each_member's_sign": {"agree": 5, "disagree": 0}, "on_each_pair's_order": {"agree": 10, "disagree": 0}, "mean_difference": -0.264, "mean_absolute_difference_as_percent_of_the_mean_size": 8.4, "mean_absolute_difference_in_changes_between_members_as_percent_of_their_mean_size": 7.4}}}, {"quantity": "segregation energy of the lowest state, in eV (negative where it's bound)", "methods_and_checks": ["r²SCAN forms and saddles in the DFT code, from a learned potential's search, with the other methods as single points on those structures, scaled to their own lattices. They're at 0 K, with one defect in a small periodic cell. Each activation energy counts from the lowest state in its own cell, so a boundary that binds the mover can have a higher one than the crystal and still carry more. H, B, C, N and O were made to travel only as interstitials. This sort missed its lab check, of activation energies in metals. Differences between guests in one metal were off by 0.41 eV, or 148% of their measured size. Differences between metals' self-diffusion were off by 0.50 eV, or 54% of their measured size. Most guests' measurements are of the triple product, which includes segregation, and were compared with the route's top over the guest in the perfect crystal. The median of three of our higher-energy boundaries stood for a polycrystal. Each was taken in its easiest direction, though a real polycrystal needs the harder ones too."], "members": [{"member": "Cu (fcc)", "r²SCAN": -0.15, "PBEsol": -0.09, "RPBE": -0.09}, {"member": "Mo (bcc)", "r²SCAN": -0.08, "PBEsol": -0.14, "RPBE": -0.11}, {"member": "Rh (fcc)", "r²SCAN": -0.07, "PBEsol": -0.02, "RPBE": -0.04}, {"member": "W (bcc)", "r²SCAN": -0.19, "PBEsol": -0.22, "RPBE": -0.18}, {"member": "Ir (fcc)", "r²SCAN": -0.07, "PBEsol": -0.02, "RPBE": -0.03}], "agreement": {"margin": 0.05, "PBEsol against r²SCAN": {"on_each_member's_sign": {"agree": 3, "disagree": 0, "too_close_to_tell": 2}, "on_each_pair's_order": {"agree": 5, "disagree": 0, "too_close_to_tell": 5}, "mean_difference": 0.014, "mean_absolute_difference_as_percent_of_the_mean_size": 44.6, "mean_absolute_difference_in_changes_between_members_as_percent_of_their_mean_size": 100.0}, "RPBE against r²SCAN": {"on_each_member's_sign": {"agree": 3, "disagree": 0, "too_close_to_tell": 2}, "on_each_pair's_order": {"agree": 4, "disagree": 0, "too_close_to_tell": 6}, "mean_difference": 0.022, "mean_absolute_difference_as_percent_of_the_mean_size": 30.4, "mean_absolute_difference_in_changes_between_members_as_percent_of_their_mean_size": 65.6}}}, {"quantity": "activation energy in the easiest direction less the perfect crystal's, in eV", "methods_and_checks": ["r²SCAN forms and saddles in the DFT code, from a learned potential's search, with the other methods as single points on those structures, scaled to their own lattices. They're at 0 K, with one defect in a small periodic cell. Each activation energy counts from the lowest state in its own cell, so a boundary that binds the mover can have a higher one than the crystal and still carry more. H, B, C, N and O were made to travel only as interstitials. This sort missed its lab check, of activation energies in metals. Differences between guests in one metal were off by 0.41 eV, or 148% of their measured size. Differences between metals' self-diffusion were off by 0.50 eV, or 54% of their measured size. Most guests' measurements are of the triple product, which includes segregation, and were compared with the route's top over the guest in the perfect crystal. The median of three of our higher-energy boundaries stood for a polycrystal. Each was taken in its easiest direction, though a real polycrystal needs the harder ones too."], "members": [{"member": "Cu (fcc)", "r²SCAN": -0.55, "PBEsol": -0.61, "RPBE": -0.51}, {"member": "Mo (bcc)", "r²SCAN": -0.42, "PBEsol": -0.14, "RPBE": -0.2}, {"member": "Rh (fcc)", "r²SCAN": -1.17, "PBEsol": -1.2, "RPBE": -1.05}, {"member": "W (bcc)", "r²SCAN": -0.6, "PBEsol": -0.28, "RPBE": -0.35}, {"member": "Ir (fcc)", "r²SCAN": -1.13, "PBEsol": -1.05, "RPBE": -1.04}], "agreement": {"margin": 0.05, "PBEsol against r²SCAN": {"on_each_member's_sign": {"agree": 5, "disagree": 0}, "on_each_pair's_order": {"agree": 8, "disagree": 0, "too_close_to_tell": 2}, "mean_difference": 0.118, "mean_absolute_difference_as_percent_of_the_mean_size": 19.9, "mean_absolute_difference_in_changes_between_members_as_percent_of_their_mean_size": 51.4}, "RPBE against r²SCAN": {"on_each_member's_sign": {"agree": 5, "disagree": 0}, "on_each_pair's_order": {"agree": 8, "disagree": 0, "too_close_to_tell": 2}, "mean_difference": 0.144, "mean_absolute_difference_as_percent_of_the_mean_size": 18.6, "mean_absolute_difference_in_changes_between_members_as_percent_of_their_mean_size": 26.4}}}, {"quantity": "activation energy of that mover's dilute flux in the easiest direction less the perfect crystal's, in eV (with the segregation energy counted)", "methods_and_checks": ["r²SCAN forms and saddles in the DFT code, from a learned potential's search, with the other methods as single points on those structures, scaled to their own lattices. They're at 0 K, with one defect in a small periodic cell. Each activation energy counts from the lowest state in its own cell, so a boundary that binds the mover can have a higher one than the crystal and still carry more. H, B, C, N and O were made to travel only as interstitials. This sort missed its lab check, of activation energies in metals. Differences between guests in one metal were off by 0.41 eV, or 148% of their measured size. Differences between metals' self-diffusion were off by 0.50 eV, or 54% of their measured size. Most guests' measurements are of the triple product, which includes segregation, and were compared with the route's top over the guest in the perfect crystal. The median of three of our higher-energy boundaries stood for a polycrystal. Each was taken in its easiest direction, though a real polycrystal needs the harder ones too."], "members": [{"member": "Cu (fcc)", "r²SCAN": -0.7, "PBEsol": -0.7, "RPBE": -0.6}, {"member": "Mo (bcc)", "r²SCAN": -0.5, "PBEsol": -0.28, "RPBE": -0.31}, {"member": "Rh (fcc)", "r²SCAN": -1.24, "PBEsol": -1.23, "RPBE": -1.09}, {"member": "W (bcc)", "r²SCAN": -0.79, "PBEsol": -0.5, "RPBE": -0.53}, {"member": "Ir (fcc)", "r²SCAN": -1.2, "PBEsol": -1.07, "RPBE": -1.08}], "agreement": {"margin": 0.05, "PBEsol against r²SCAN": {"on_each_member's_sign": {"agree": 5, "disagree": 0}, "on_each_pair's_order": {"agree": 8, "disagree": 1, "too_close_to_tell": 1}, "mean_difference": 0.13, "mean_absolute_difference_as_percent_of_the_mean_size": 14.7, "mean_absolute_difference_in_changes_between_members_as_percent_of_their_mean_size": 39.9}, "RPBE against r²SCAN": {"on_each_member's_sign": {"agree": 5, "disagree": 0}, "on_each_pair's_order": {"agree": 8, "disagree": 1, "too_close_to_tell": 1}, "mean_difference": 0.164, "mean_absolute_difference_as_percent_of_the_mean_size": 18.5, "mean_absolute_difference_in_changes_between_members_as_percent_of_their_mean_size": 19.7}}}]}